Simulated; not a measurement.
{"material": "F-43m ScNiBi(110) on F-43m ScNiSb(110)", "family": "junctions of semiconductors and insulators", "design": {"substrate": "ScNiSb", "film": "ScNiBi", "fit": 1}, "method": "One abrupt interface between two stoichiometric slabs in vacuum, at 0 K, with the film strained to the substrate. Indices are on the axes of each space group's standard setting. Each crystal was relaxed beforehand in r²SCAN+rVV10 in VASP. The learned potential PET-MAD ranked its faces and endings, and with D3 chose the arrangement, and but for magnetic metals and some other magnets set the film's thinning and inner displacements and each slab's far face, which DFT holds as they are. r²SCAN+rVV10 in our DFT code (PAW, 480 eV, dipole correction) relaxed up to 6 Å on each side of the interface, and the same atoms of each slab alone, for up to three pairs of endings. The values are those of the pair with the highest work of separation less the cost of its two cuts, which is the potential's less what the bare slabs gain in DFT. Band edges are those of the unstrained bulk crystals in HSE06, plus any spin–orbit shift from r²SCAN in VASP, lined up by the atoms' potentials in each slab's middle, and followed to the interface along any field there.", "check_against_measurements": {"summary": "The valence offsets were compared with published measurements on 103 pairs, whatever face was measured, and the conduction offsets on 40, many of them derived from measured gaps. They were 0.91 and 0.93 eV off (root mean square). Half of the valence offsets were within 0.38 eV, but 19 missed by over 1 eV, and the worst by 3.9 eV. Sorted afterwards, those with a face that is said to be made neutral by a partly filled plane, or with a warning of a field, did no better than predicting no change, and those with a gap of over 6 eV were about 1.2 eV off. The work and the dipole are unchecked. About a fifth of the library was added after this comparison: most of its magnets, ordered alloys and semimetals, every crystal of over 24 atoms, and those with Pr, Nd or a noble gas.", "properties": {"valence offset": {"bar": "missed, with a mean error in a change of 0.92 eV, against a bar of 0.35 and 1.76 for predicting no change", "least_change_taken_as_resolved": "0.95 eV"}, "conduction offset": {"bar": "missed, with a mean error in a change of 0.70 eV, against a bar of 0.35 and 1.42 for predicting no change", "least_change_taken_as_resolved": "0.95 eV"}}}, "known_limit": "Our DFT code often warns that a k-mesh, which is shifted off Γ, lacks the crystal's symmetry. For 107 bulk crystals with that warning, the HSE06 gaps were within 0.1 eV of VASP's. Its effect on the slabs is untested.", "warnings": ["Spin–orbit coupling may close or invert ScNiBi's gap, which these edges don't allow for, so they may be out by a few tenths of an eV.", "Nothing tests how far the two crystals would react in time, or whether this interface could be grown. Other faces, endings or oxygen contents can give very different values."], "substrate": {"formula": "ScNiSb", "space_group": "F-43m", "lattice_lengths_A": [6.066, 6.066, 6.066], "face": "(110)", "cells_in_the_ending": 1, "outer_planes_before_relaxing": "ScNiSb, ScNiSb at 2.1 Å", "on_the_relaxed_bare_face": "each element's outermost atom lies at a depth of 0.0 Å for Sb, 0.2 Å for Sc and 0.3 Å for Ni", "hse06_gap_eV": 0.36, "r2scan_rvv10_gap_without_spin_orbit_coupling_eV": 0.35, "spin_orbit_coupling_included": true, "bare_ionisation_energy_eV": 4.02, "bare_electron_affinity_eV": 3.66}, "film": {"formula": "ScNiBi", "space_group": "F-43m", "lattice_lengths_A": [6.195, 6.195, 6.195], "face": "(110)", "cells_in_the_ending": 1, "outer_planes_before_relaxing": "ScNiBi, ScNiBi at 2.2 Å", "on_the_relaxed_bare_face": "each element's outermost atom lies at a depth of 0.0 Å for Bi, 0.4 Å for Sc and 0.4 Å for Ni", "note": "The lattice lengths are the unstrained crystal's, and the bare levels the strained film's.", "hse06_gap_eV": 0.2, "r2scan_rvv10_gap_without_spin_orbit_coupling_eV": 0.26, "spin_orbit_coupling_included": true, "bare_ionisation_energy_eV": 3.82, "bare_electron_affinity_eV": 3.62}, "fit": "1 cell of ScNiBi(110) on 1 of ScNiSb(110), with [1-10] along [1-10], in 26.0 Å² and 66 atoms; the film is strained by −2.1% and −2.1% in the plane and +1.7% along its normal", "values": {"valence_offset_eV": 0.2, "conduction_offset_eV": 0.05, "work_of_separation_J_per_m2": 3.24, "shortest_distance_across_A": 2.59, "interface_dipole_eV": 0.0, "alignment": "between types I and II, as the two conduction edges are nearly level"}, "standard_errors": {}, "definitions": {"valence_offset_eV": "The film's valence edge less the substrate's.", "conduction_offset_eV": "The film's conduction edge less the substrate's.", "work_of_separation_J_per_m2": "The energy to part the interface into two relaxed slabs, with the film still strained.", "shortest_distance_across_A": "The shortest distance between an atom of the substrate and one of the film.", "interface_dipole_eV": "How far joining raises the film's levels against the substrate's, from where a common vacuum level puts them."}, "search": ["the learned potential PET-MAD, with D3's dispersion, relaxed 32 placings, and has a work of separation of 3.26 J/m² for this one", "ScNiSb ends, before relaxing and in one cell of its face, in ScNiSb, ScNiSb at 2.1 Å", "ScNiBi ends, before relaxing and in one cell of its face, in ScNiBi, ScNiBi at 2.2 Å"], "other_endings": [], "bonding": "shortest distance across 2.59 Å (Ni–Sb, the film's atom first); contacts within 1.17 times their covalent radii and 0.7 Å of both atoms' shortest: Ni–Sb 3.8 per nm² at 2.59 Å, Sc–Ni 3.8 per nm² at 2.64 Å, Ni–Sc 3.8 per nm² at 2.66 Å, Bi–Ni 3.8 per nm² at 2.70 Å, Sc–Sb 7.7 per nm² at 3.04 Å, Bi–Sc 7.7 per nm² at 3.07 Å", "structure": {"cell_A": [[4.289, 0.0, 0.0], [0.0, 6.066, 0.0], [0.0, 0.0, 60.48]], "symbols": "Sc Ni Sb Sc Ni Sb Sc Ni Sb Sc Ni Sb Sc Ni Sb Sc Ni Sb Sc Ni Sb Sc Ni Sb Sc Ni Sb Sc Ni Sb Sc Ni Sb Sc Ni Bi Sc Ni Bi Sc Ni Bi Sc Ni Bi Sc Ni Bi Sc Ni Bi Sc Ni Bi Sc Ni Bi Sc Ni Bi Sc Ni Bi Sc Ni Bi", "substrate_atoms": 33, "positions_from_the_learned_potential_A": [[0.0, 6.03, 7.41], [2.14, 4.45, 7.51], [0.0, 3.01, 7.21], [2.15, 3.03, 9.46], [4.29, 1.51, 9.5], [2.14, 0.01, 9.49], [0.0, 0.0, 11.62], [2.14, 4.55, 11.63], [4.29, 3.03, 11.62], [2.14, 3.03, 13.75], [0.0, 1.52, 13.75], [2.14, 0.0, 13.75], [0.0, 6.07, 15.9], [2.14, 4.55, 15.9], [0.0, 3.03, 15.9], [2.14, 3.03, 18.04], [0.0, 1.52, 18.04], [2.14, 0.0, 18.04], [0.0, 0.0, 20.18], [2.14, 4.55, 20.18], [0.0, 3.03, 20.18], [2.14, 3.03, 22.33], [0.0, 1.52, 22.33], [2.14, 0.0, 22.33], [0.0, 0.0, 24.45], [2.14, 4.55, 24.45], [4.29, 3.04, 24.46], [2.15, 3.03, 26.58], [4.29, 1.51, 26.59], [2.14, 0.0, 26.58], [0.0, 0.01, 28.7], [2.14, 4.53, 28.69], [4.29, 3.04, 28.71], [2.14, 2.98, 52.96], [4.29, 1.46, 52.88], [2.14, 6.02, 53.27], [0.0, 0.04, 50.91], [2.14, 4.6, 50.86], [4.29, 3.07, 50.82], [2.15, 3.07, 48.63], [4.29, 1.55, 48.62], [2.14, 0.02, 48.64], [0.0, 0.04, 46.42], [2.14, 4.59, 46.42], [4.29, 3.05, 46.42], [2.14, 3.07, 44.19], [4.29, 1.56, 44.19], [2.14, 0.02, 44.2], [0.0, 0.04, 41.97], [2.14, 4.59, 41.97], [4.29, 3.05, 41.97], [2.14, 3.07, 39.74], [4.29, 1.56, 39.74], [2.14, 0.02, 39.74], [0.0, 0.04, 37.51], [2.14, 4.59, 37.51], [4.29, 3.05, 37.51], [2.15, 3.07, 35.3], [4.29, 1.55, 35.3], [2.14, 0.02, 35.3], [4.29, 0.04, 33.09], [2.15, 4.58, 33.1], [4.29, 3.05, 33.09], [2.15, 3.06, 30.86], [4.29, 1.57, 30.85], [2.14, 0.02, 30.89]], "relaxed_positions_A": [[0.0, 6.03, 7.41], [2.14, 4.45, 7.51], [0.0, 3.01, 7.21], [2.15, 3.03, 9.46], [4.29, 1.51, 9.5], [2.14, 0.01, 9.49], [0.0, 0.0, 11.62], [2.14, 4.55, 11.63], [4.29, 3.03, 11.62], [2.14, 3.03, 13.75], [0.0, 1.52, 13.75], [2.14, 0.0, 13.75], [0.0, 6.07, 15.9], [2.14, 4.55, 15.9], [0.0, 3.03, 15.9], [2.14, 3.03, 18.04], [0.0, 1.52, 18.04], [2.14, 0.0, 18.04], [0.0, 0.0, 20.18], [2.14, 4.55, 20.18], [0.0, 3.03, 20.18], [2.14, 3.03, 22.33], [0.0, 1.52, 22.33], [2.14, 0.0, 22.33], [-0.0, -0.0, 24.46], [2.14, 4.55, 24.46], [4.29, 3.04, 24.46], [2.14, 3.03, 26.6], [4.29, 1.52, 26.6], [2.14, 0.0, 26.59], [-0.0, 0.01, 28.72], [2.14, 4.53, 28.7], [4.29, 3.04, 28.74], [2.14, 2.97, 53.0], [4.29, 1.45, 52.92], [2.14, 6.01, 53.31], [0.0, 0.04, 50.94], [2.14, 4.59, 50.9], [4.29, 3.07, 50.86], [2.14, 3.07, 48.66], [4.29, 1.55, 48.66], [2.14, 0.02, 48.68], [-0.0, 0.03, 46.46], [2.14, 4.59, 46.46], [4.29, 3.05, 46.46], [2.14, 3.07, 44.23], [4.29, 1.55, 44.23], [2.14, 0.01, 44.23], [-0.0, 0.03, 42.0], [2.14, 4.59, 42.0], [4.29, 3.05, 42.0], [2.14, 3.07, 39.77], [4.29, 1.55, 39.77], [2.14, 0.01, 39.78], [-0.0, 0.03, 37.55], [2.14, 4.59, 37.55], [4.29, 3.05, 37.55], [2.14, 3.07, 35.33], [4.29, 1.55, 35.33], [2.14, 0.02, 35.33], [4.29, 0.03, 33.12], [2.14, 4.59, 33.12], [4.29, 3.05, 33.11], [2.14, 3.06, 30.89], [4.29, 1.57, 30.87], [2.14, 0.02, 30.91]], "largest_force_eV_per_A": 0.021}, "run_times": ["structure search with the learned potential PET-MAD and D3 (66 atoms): 211 s on 16 vCPUs (AMD EPYC).", "r²SCAN+rVV10 potentials and edges of a bulk crystal in our DFT code, 2 runs (3 atoms): 5 to 10 s each on 16 vCPUs (AMD EPYC).", "HSE06 band edges of a bulk crystal in our DFT code, 2 runs (3 atoms): 7 to 17 s each on 16 vCPUs (AMD EPYC).", "r²SCAN+rVV10 relaxation of a slab in our DFT code, 3 runs (33 to 66 atoms): 59 to 198 s each on 16 vCPUs (AMD EPYC).", "r²SCAN+rVV10 single point of a slab in our DFT code, 3 runs (33 to 66 atoms): 25 to 125 s each on 16 vCPUs (AMD EPYC)."]}